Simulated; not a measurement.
{"subject": "a clean grain boundary", "material": "CoSi2 (fluorite)", "boundary": "Σ21 (4-21)[11-2] symmetric tilt boundary", "method": "Plane-wave PAW DFT in our DFT code, at 0 K, without vibrations or spin–orbit coupling. The cell is a periodic bicrystal of 126 atoms, with two equivalent boundaries about 12 Å apart. r²SCAN relaxed its atoms (to 0.01 eV/Å, from a shaken start in place of the program's test for saddles) and its third vector, with the other two held at r²SCAN's bulk lattice. The boundary's energy is the bicrystal's excess over the perfect crystal, on the same k-points in the plane. The work of separation is the energy to part one boundary into two faces in the same repeat, so it has no plastic work and no larger reconstruction. The faces are as the cut leaves them, and may keep part of the boundary. They may also be rough, or rebuild within that repeat as they relax. r²SCAN relaxed the faces on a coarser mesh, and their energy is on the bicrystal's. The values in PBEsol and RPBE are single points on r²SCAN's structures, scaled evenly to each method's own bulk volume. The bicrystal's mesh has 60 k-points, a Gaussian smearing of 0.15 eV is extrapolated to none, and the smooth cutoff's middle is 510 eV in r²SCAN, 450 eV in PBEsol and 450 eV in RPBE. The search for lower electronic states was on for these energies.", "search": "Potentials only proposed the structures. 875 trials, many with annealing, varied the grains' slide and the boundary's number of atoms, in repeats of up to 2 coincidence cells, at the crystal's own composition. Most ran on the learned potential NEP89, and the learned potential PET-MAD ranked the best. The first two searches, which were independent, ended on the same energy. r²SCAN relaxed 4 candidates, and this is the lowest that ended soundly, or the simplest within 0.003 J/m² plus 0.7% of it. The cut is the weaker in r²SCAN of the two weakest that the potential found in 425 trials. It tried flat and wavy cuts, and others from annealing which side each atom goes to, on a fitted count of broken bonds.", "lab_check": "Our energies of conducting compounds' boundaries have no lab check, as we found no usable measurement.", "our_tests": "These are of samples from all our crystals. Of 62 boundaries searched again, about three times as long and from other seeds, 4 fell by 3 to 5% in energy and no other by over 1%. In 30, grains 1.7 times as thick changed the energy by 1.3% on average (at most 6.5%), and the excess volume by 0.03 Å (10% of its mean). Relaxing 13 again, with no symmetry and the program's own tolerances and test for saddles, left 12 within 0.5%, while one grain of the other transformed. On six, VASP's r²SCAN was within 3% of our DFT code's in the work of separation, and in the energy within 4%, or 0.003 J/m² for a twin of 0.02.", "doubts": ["Its work of separation is an upper bound, as a larger repeat or a further search may find a weaker cut.", "Some of these results are doubtful; see the notes after them."], "geometry": {"relation": "The upper grain is the lower one turned by 180° about the boundary's normal.", "disorientation_deg": 44.4, "lower_grain's_directions": {"x": "[11-2]", "y": "[132]"}, "r²SCAN_lattice_constants_A": [5.316, 5.316, 5.316], "in_series": ["symmetric tilt about [11-2], at 44.4° (the tilt angle, which is 0° on (1-10))"]}, "boundary_energy_J_m2": {"r²SCAN": 1.268, "PBEsol": 1.202, "RPBE": 1.027}, "work_of_separation_J_m2": {"r²SCAN": 2.99, "PBEsol": 3.17, "RPBE": 2.4}, "agreement": "The methods agree on the sign of the boundary's energy, and span 19% of r²SCAN's value. The methods agree on the sign of the work of separation, and span 26% of r²SCAN's value.", "r²SCAN_plain_faces": {"about": "r²SCAN relaxed the perfect crystal's slab, 14 Å thick or more and in its smallest repeat, at the flat cut on this plane that the potential found weakest. Where the grains' planes differ, it's the mean of their two slabs. The work to those faces is the work of that cleaving less the boundary's energy.", "work_of_cleaving_the_perfect_crystal_J_m2": 4.44, "work_of_separation_to_those_faces_J_m2": 3.17}, "r²SCAN_form": {"about": "A bond joins unlike atoms within 2.88 Å, so any between like atoms go uncounted. An atom is disturbed if its nearest shells, of twelve or more atoms, lie, as a root mean square, over a tenth of the shortest bond from their places in either grain. A hole's radius is the distance from its middle to the nearest nucleus. Counts are for one boundary.", "excess_volume_A3_per_A2": 0.23, "repeat_in_coincidence_cells": 1, "repeat's_area_A2": 64.7, "the_boundary's_plane_is": "no mirror or glide plane", "disturbed_atoms_per_nm2": 49.4, "net_bonds_missing_per_nm2": 3.1, "bonds_cut_in_separation_per_nm2": 30.9, "shortest_distances_A": {"bicrystal": {"Co–Co": 2.7, "Co–Si": 2.16, "Si–Si": 2.29}, "bulk": {"Co–Co": 3.76, "Co–Si": 2.3, "Si–Si": 2.66}}, "roomiest_hole's_radius_A": {"bicrystal": 2.38, "bulk": 2.3}}, "r²SCAN_sites": {"about": "The 12 most disturbed of the boundary's unlike sites, and then the bulk's.", "columns": ["element", "height_over_the_boundary_A", "in_each_repeat", "bonds", "shortest_bond_A", "mean_bond_A", "voronoi_volume_A3", "bader_charge_e"], "rows": [["Co", 0.12, 1, 6, 2.16, 2.25, 13.2, -1.17], ["Si", 0.11, 1, 4, 2.24, 2.3, 13.2, 0.43], ["Si", 0.12, 1, 3, 2.21, 2.23, 14.6, 0.43], ["Co", 0.1, 1, 10, 2.33, 2.54, 12.4, -0.49], ["Si", 0.1, 1, 4, 2.2, 2.35, 15.0, 0.43], ["Co", 0.11, 1, 8, 2.26, 2.35, 11.5, -0.88], ["Si", 0.35, 1, 5, 2.34, 2.47, 14.8, 0.35], ["Si", -1.04, 1, 3, 2.23, 2.29, 13.1, 0.25], ["Si", 1.25, 1, 3, 2.23, 2.28, 13.0, 0.31], ["Si", -1.11, 1, 4, 2.23, 2.33, 13.3, 0.46], ["Si", 1.32, 1, 4, 2.23, 2.32, 13.1, 0.52], ["Co", -1.22, 1, 7, 2.26, 2.35, 12.5, -0.66], ["Co", "bulk", null, 8, 2.3, 2.3, 10.6, -1.16], ["Si", "bulk", null, 4, 2.3, 2.3, 13.5, 0.58]]}, "r²SCAN_other_forms": [{"repeat_in_coincidence_cells": 1, "boundary_energy_J_m2": 1.314, "excess_volume_A3_per_A2": 0.14}, {"repeat_in_coincidence_cells": 2, "boundary_energy_J_m2": 1.323, "excess_volume_A3_per_A2": 0.2}], "r²SCAN_structure": {"about": "The relaxed bicrystal, in Cartesian Å. One boundary lies at z = 12.41, and the other at about 0.", "cell": [[6.51, 0.0, 0.0], [0.0, 9.944, 0.0], [0.0, 0.0, 24.822]], "atoms": ["Co 6.08 4.09 0.10", "Si 3.81 3.57 0.10", "Si 5.86 1.73 0.11", "Co 4.75 7.58 0.11", "Co 3.65 1.38 0.12", "Si 2.62 6.81 0.12", "Si 0.49 8.23 0.35", "Si 1.57 4.71 1.25", "Si 4.77 9.61 1.32", "Co 0.48 0.33 1.48", "Si 5.88 6.10 1.52", "Si 2.58 0.93 1.95", "Co 1.54 6.79 2.05", "Si 0.56 2.55 2.11", "Co 2.82 3.18 2.27", "Si 3.76 7.48 2.28", "Si 4.94 3.96 2.62", "Si 1.55 8.86 2.97", "Co 3.75 9.54 3.30", "Si 2.71 5.33 3.43", "Si 5.95 0.31 3.50", "Co 4.88 6.00 3.61", "Si 3.82 1.83 3.94", "Si 0.50 6.76 4.07", "Co 6.01 2.56 4.11", "Si 1.69 3.21 4.45", "Si 4.86 8.09 4.65", "Co 0.50 8.87 5.01", "Si 5.95 4.62 5.14", "Si 2.66 9.54 5.27", "Co 1.63 5.29 5.44", "Si 0.58 1.14 5.62", "Si 3.81 5.99 5.72", "Co 2.74 1.83 5.94", "Si 4.92 2.51 6.21", "Si 1.59 7.39 6.42", "Co 3.77 8.07 6.68", "Si 2.71 3.90 6.92", "Si 5.93 8.76 7.01", "Co 4.89 4.60 7.21", "Si 3.83 0.36 7.35", "Si 0.57 5.28 7.52", "Co 6.01 1.03 7.60", "Si 1.64 1.81 7.96", "Si 4.83 6.69 8.17", "Co 0.51 7.36 8.53", "Si 6.02 3.14 8.57", "Si 2.69 8.07 8.68", "Co 1.66 3.89 9.03", "Si 0.53 9.60 9.15", "Si 3.83 4.54 9.22", "Co 2.73 0.36 9.31", "Si 4.90 1.04 9.59", "Si 1.58 5.96 10.01", "Co 3.73 6.71 10.33", "Si 2.77 2.41 10.37", "Si 5.95 7.43 10.52", "Co 5.03 3.02 10.64", "Si 3.90 8.98 10.68", "Si 0.65 3.84 11.12", "Co 5.97 9.71 11.19", "Si 1.73 0.32 11.31", "Si 4.97 5.17 11.37", "Co 0.43 5.86 12.51", "Si 2.70 6.37 12.52", "Si 0.65 8.22 12.52", "Co 1.76 2.37 12.52", "Co 2.86 8.57 12.53", "Si 3.89 3.13 12.53", "Si 6.02 1.72 12.76", "Si 4.94 5.23 13.66", "Si 1.74 0.34 13.73", "Co 6.03 9.62 13.89", "Si 0.63 3.84 13.93", "Si 3.93 9.01 14.36", "Co 4.97 3.15 14.46", "Si 5.95 7.40 14.53", "Co 3.69 6.77 14.68", "Si 2.75 2.46 14.69", "Si 1.57 5.99 15.03", "Si 4.96 1.09 15.38", "Co 2.76 0.40 15.71", "Si 3.80 4.62 15.84", "Si 0.56 9.63 15.91", "Co 1.63 3.94 16.02", "Si 2.69 8.12 16.35", "Si 6.01 3.19 16.48", "Co 0.50 7.38 16.52", "Si 4.82 6.73 16.86", "Si 1.65 1.85 17.06", "Co 6.01 1.08 17.42", "Si 0.56 5.32 17.55", "Si 3.85 0.41 17.68", "Co 4.88 4.66 17.85", "Si 5.93 8.80 18.03", "Si 2.70 3.95 18.13", "Co 3.77 8.12 18.35", "Si 1.59 7.43 18.62", "Si 4.92 2.55 18.83", "Co 2.74 1.87 19.09", "Si 3.80 6.04 19.33", "Si 0.58 1.19 19.42", "Co 1.62 5.34 19.62", "Si 2.68 9.59 19.76", "Si 5.94 4.66 19.93", "Co 0.51 8.91 20.01", "Si 4.87 8.14 20.37", "Si 1.68 3.26 20.59", "Co 6.00 2.59 20.94", "Si 0.49 6.81 20.98", "Si 3.82 1.87 21.09", "Co 4.85 6.05 21.44", "Si 5.98 0.35 21.56", "Si 2.68 5.40 21.63", "Co 3.78 9.59 21.72", "Si 1.61 8.91 22.00", "Si 4.93 3.99 22.42", "Co 2.78 3.23 22.74", "Si 3.74 7.53 22.78", "Si 0.56 2.52 22.93", "Co 1.48 6.92 23.05", "Si 2.61 0.97 23.09", "Si 5.86 6.10 23.53", "Co 0.54 0.24 23.60", "Si 4.78 9.62 23.72", "Si 1.54 4.77 23.78"]}, "notes_on_the_results": {"doubts": ["So one of another composition may be lower.", "The grains are distorted even in their middles (an atom's neighbours lie up to 0.20 Å from their places), so the two boundaries interact. ", "Its other forms may differ from it only in their grains' thickness.", "In r²SCAN the cleaved cell is spin-polarised."]}, "run_times": ["search for the boundary's low forms, on the learned potential NEP89 (in LAMMPS) and the learned potential PET-MAD, 2 runs: 1,392 to 1,452 s each on 16 vCPUs (AMD EPYC).", "r²SCAN relaxation of the bulk, in our DFT code (3 atoms): 19 s on 16 vCPUs (AMD EPYC).", "r²SCAN relaxation of one form of the boundary, with single points of it and of the perfect crystal, in our DFT code, 3 runs (126 atoms): 554 to 756 s each on 16 vCPUs (AMD EPYC, Intel Xeon).", "r²SCAN relaxation of one form of the boundary, with single points of it and of the perfect crystal, in our DFT code (252 atoms): 725 s on 32 vCPUs (Intel Xeon).", "r²SCAN single points of the bicrystal and the perfect crystal, in our DFT code, 3 runs (126 to 252 atoms): 456 to 4,478 s each on 32 vCPUs (AMD EPYC, Intel Xeon).", "search for the weakest cut, on the learned potential PET-MAD (126 atoms): 285 s on 16 vCPUs (AMD EPYC).", "r²SCAN relaxation and single point of the cleaved cell, in our DFT code, 2 runs (126 atoms): 1,492 to 1,540 s each on 32 vCPUs (AMD EPYC).", "search for the weakest cut, by annealing on broken bonds and then on the learned potential PET-MAD (126 atoms): 321 s on 16 vCPUs (Intel Xeon).", "r²SCAN relaxation and single point of the cleaved cell, in our DFT code, 3 runs (75 to 126 atoms): 63 to 231 s each on one H100.", "PBEsol relaxation of the bulk, in our DFT code (3 atoms): 15 s on 16 vCPUs (AMD EPYC).", "PBEsol single points of the bicrystal and the perfect crystal, in our DFT code (126 atoms): 513 s on 16 vCPUs (AMD EPYC).", "PBEsol single point of the cleaved cell, in our DFT code (126 atoms): 27 s on one H100.", "RPBE relaxation of the bulk, in our DFT code (3 atoms): 15 s on 16 vCPUs (AMD EPYC).", "RPBE single points of the bicrystal and the perfect crystal, in our DFT code (126 atoms): 730 s on 16 vCPUs (Intel Xeon).", "RPBE single point of the cleaved cell, in our DFT code (126 atoms): 36 s on one H100.", "search for the perfect crystal's weakest flat cut, on the learned potential PET-MAD (75 atoms): 42 s on 8 vCPUs (AMD EPYC)."]}